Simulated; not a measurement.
{"material": "Fd-3m C(110) on F-43m BeS(110)", "family": "junctions of semiconductors and insulators", "design": {"substrate": "BeS", "film": "C", "fit": 1}, "method": "One abrupt interface between two stoichiometric slabs in vacuum, at 0 K, with the film strained to the substrate. Indices are on the axes of each space group's standard setting. Each crystal was relaxed beforehand in r²SCAN+rVV10 in VASP. The learned potential PET-MAD ranked its faces and endings, and with D3 chose the arrangement, and but for magnetic metals and some other magnets set the film's thinning and inner displacements and each slab's far face, which DFT holds as they are. r²SCAN+rVV10 in our DFT code (PAW, 480 eV, dipole correction) relaxed up to 6 Å on each side of the interface, and the same atoms of each slab alone, for up to three pairs of endings. The values are those of the pair with the highest work of separation less the cost of its two cuts, which is the potential's less what the bare slabs gain in DFT. A bare slab of diamond, Si, Ge or SiC is then run again, as a single point, from alternating spins on its atoms that lack a fourth neighbour. If that lowers it by over 0.02 J/m², the joined cell is run from the same start. A cell that spin lowers by over 0.005 J/m², and leaves with a force of over 0.3 eV/Å, is relaxed again with it, and each cell's lowest state counts. That is done for the first pair of endings, and for any other that trails it by less than the first's bare slabs gain plus 0.15 J/m², and their ranking then counts each joined cell's gain too. Band edges are those of the unstrained bulk crystals in HSE06, plus any spin–orbit shift, lined up by the atoms' potentials in each slab's middle, and followed to the interface along any field there.", "check_against_measurements": {"summary": "The valence offsets were compared with published measurements on 103 pairs, whatever face was measured, and the conduction offsets on 40, many of them derived from measured gaps. They were 0.91 and 0.93 eV off (root mean square). Half of the valence offsets were within 0.38 eV, but 19 missed by over 1 eV, and the worst by 3.9 eV. Sorted afterwards, those with a face that is said to be made neutral by a partly filled plane, or with a warning of a field, did no better than predicting no change, and those with a gap of over 6 eV were about 1.2 eV off. The work and the dipole are unchecked. About a fifth of the library was added after this comparison: most of its magnets, ordered alloys and semimetals, every crystal of over 24 atoms, and those with Pr, Nd or a noble gas.", "properties": {"valence offset": {"bar": "missed, with a mean error in a change of 0.92 eV, against a bar of 0.35 and 1.76 for predicting no change", "least_change_taken_as_resolved": "0.95 eV"}, "conduction offset": {"bar": "missed, with a mean error in a change of 0.70 eV, against a bar of 0.35 and 1.42 for predicting no change", "least_change_taken_as_resolved": "0.95 eV"}}}, "known_limit": "Our DFT code often warns that a k-mesh, which is shifted off Γ, lacks the crystal's symmetry. For 107 bulk crystals with that warning, the HSE06 gaps were within 0.1 eV of VASP's. Its effect on the slabs is untested.", "warnings": ["Nothing tests how far the two crystals would react in time, or whether this interface could be grown. Other faces, endings or oxygen contents can give very different values."], "caution": "Some of these results are doubtful; see the notes after them.", "substrate": {"formula": "BeS", "space_group": "F-43m", "lattice_lengths_A": [4.865, 4.865, 4.865], "face": "(110)", "cells_in_the_ending": 1, "outer_planes_before_relaxing": "BeS, BeS at 1.7 Å", "on_the_relaxed_bare_face": "each element's outermost atom lies at a depth of 0.0 Å for S and 0.5 Å for Be", "hse06_gap_eV": 4.08, "r2scan_rvv10_gap_without_spin_orbit_coupling_eV": 3.53, "spin_orbit_coupling_included": false, "bare_ionisation_energy_eV": 7.18, "bare_electron_affinity_eV": 3.1}, "film": {"formula": "C", "space_group": "Fd-3m", "lattice_lengths_A": [3.559, 3.559, 3.559], "face": "(110)", "cells_in_the_ending": 1, "outer_planes_before_relaxing": "C₂, C₂ at 1.3 Å, C₂ at 2.5 Å", "note": "The lattice lengths are the unstrained crystal's, and the bare levels the strained film's.", "hse06_gap_eV": 5.3, "r2scan_rvv10_gap_without_spin_orbit_coupling_eV": 4.34, "spin_orbit_coupling_included": false, "bare_ionisation_energy_eV": 6.37, "bare_electron_affinity_eV": 1.06}, "fit": "2 cells of C(110) on 1 of BeS(110), with [001] along [1-10], in 16.7 Å² and 70 atoms; the film is strained by −3.3% and −3.3% in the plane and +0.5% along its normal", "values": {"valence_offset_eV": 1.55, "conduction_offset_eV": 2.77, "work_of_separation_J_per_m2": 1.2, "shortest_distance_across_A": 1.75, "interface_dipole_eV": 0.74, "alignment": "staggered (type II), with the lower conduction edge in BeS and the higher valence edge in C"}, "standard_errors": {}, "definitions": {"valence_offset_eV": "The film's valence edge less the substrate's.", "conduction_offset_eV": "The film's conduction edge less the substrate's.", "work_of_separation_J_per_m2": "The energy to part the interface into two relaxed slabs, with the film still strained.", "shortest_distance_across_A": "The shortest distance between an atom of the substrate and one of the film.", "interface_dipole_eV": "How far joining raises the film's levels against the substrate's, from where a common vacuum level puts them."}, "search": ["the learned potential PET-MAD, with D3's dispersion, relaxed 32 placings, and has a work of separation of 1.62 J/m² for this one", "BeS ends, before relaxing and in one cell of its face, in BeS, BeS at 1.7 Å", "C ends, before relaxing and in one cell of its face, in C₂, C₂ at 1.3 Å, C₂ at 2.5 Å", "the far face of C, away from the interface, is capped with hydrogen, which the count of atoms includes"], "other_endings": [], "bonding": "shortest distance across 1.75 Å (C–Be, the film's atom first); contacts within 1.17 times their covalent radii and 0.7 Å of both atoms' shortest: C–Be 6.0 per nm² at 1.75 Å, C–S 6.0 per nm² at 1.89 Å", "structure": {"cell_A": [[3.44, 0.0, 0.0], [0.0, 4.865, 0.0], [0.0, 0.0, 46.08]], "symbols": "Be S Be S Be S Be S Be S Be S Be S Be S Be S Be S Be S C C C C C C C C C C C C C C C C C C C C C C H H C C C C C C C C C C C C C C C C C C C C C C H H", "substrate_atoms": 22, "positions_from_the_learned_potential_A": [[3.44, 4.53, 7.34], [1.72, 3.59, 6.85], [1.72, 2.43, 8.6], [0.0, 1.22, 8.66], [0.0, 4.86, 10.39], [1.72, 3.64, 10.36], [1.72, 2.43, 12.08], [0.0, 1.22, 12.08], [0.0, 0.0, 13.8], [1.72, 3.65, 13.8], [1.72, 2.43, 15.52], [0.0, 1.22, 15.52], [0.0, 0.0, 17.24], [1.72, 3.65, 17.24], [1.72, 2.43, 18.96], [0.0, 1.22, 18.96], [0.0, 4.86, 20.65], [1.72, 3.66, 20.69], [1.7, 2.37, 22.34], [3.43, 1.24, 22.35], [3.44, 0.01, 23.99], [1.79, 3.71, 23.94], [1.24, 1.22, 38.33], [0.4, 0.0, 38.33], [2.97, 0.0, 37.08], [2.1, 1.22, 37.08], [1.25, 1.22, 35.82], [0.38, 0.0, 35.82], [2.97, 0.0, 34.56], [2.1, 1.22, 34.56], [1.25, 1.22, 33.29], [0.38, 0.0, 33.29], [2.97, 0.0, 32.03], [2.1, 1.22, 32.03], [1.25, 1.22, 30.77], [0.38, 0.0, 30.77], [2.97, 0.0, 29.5], [2.1, 1.22, 29.5], [1.25, 1.22, 28.25], [0.38, 4.86, 28.24], [2.96, 0.0, 26.97], [2.13, 1.22, 26.97], [1.14, 1.23, 25.86], [0.38, 0.02, 25.71], [1.85, 1.22, 39.23], [3.23, 4.86, 39.23], [1.24, 3.65, 38.33], [0.4, 2.43, 38.33], [2.97, 2.43, 37.08], [2.1, 3.65, 37.08], [1.25, 3.65, 35.82], [0.38, 2.43, 35.82], [2.97, 2.43, 34.56], [2.1, 3.65, 34.56], [1.25, 3.65, 33.29], [0.38, 2.43, 33.29], [2.97, 2.43, 32.03], [2.1, 3.65, 32.03], [1.25, 3.65, 30.77], [0.38, 2.43, 30.77], [2.97, 2.43, 29.5], [2.1, 3.65, 29.5], [1.25, 3.65, 28.23], [0.38, 2.44, 28.25], [2.95, 2.44, 26.97], [2.12, 3.65, 26.95], [1.2, 3.65, 25.71], [0.45, 2.4, 25.81], [1.85, 3.65, 39.23], [3.23, 2.43, 39.23]], "relaxed_positions_A": [[3.44, 4.53, 7.34], [1.72, 3.59, 6.85], [1.72, 2.43, 8.6], [0.0, 1.22, 8.66], [0.0, 4.86, 10.39], [1.72, 3.64, 10.36], [1.72, 2.43, 12.08], [0.0, 1.22, 12.08], [0.0, 0.0, 13.8], [1.72, 3.65, 13.8], [1.72, 2.43, 15.52], [0.0, 1.22, 15.52], [0.0, 0.0, 17.24], [1.72, 3.65, 17.24], [1.72, 2.43, 18.96], [0.0, 1.22, 18.96], [-0.0, 4.86, 20.67], [1.72, 3.65, 20.69], [1.71, 2.37, 22.37], [3.43, 1.23, 22.36], [3.41, 0.03, 24.04], [1.8, 3.72, 23.96], [1.24, 1.26, 38.38], [0.39, 0.05, 38.38], [2.96, 0.05, 37.13], [2.1, 1.26, 37.13], [1.25, 1.26, 35.87], [0.38, 0.05, 35.87], [2.96, 0.05, 34.61], [2.1, 1.26, 34.61], [1.24, 1.26, 33.35], [0.38, 0.05, 33.35], [2.96, 0.05, 32.08], [2.1, 1.26, 32.08], [1.24, 1.26, 30.82], [0.38, 0.05, 30.82], [2.96, 0.05, 29.55], [2.1, 1.26, 29.55], [1.24, 1.26, 28.29], [0.38, 4.91, 28.28], [2.96, 0.05, 27.01], [2.11, 1.26, 27.02], [1.19, 1.27, 25.86], [0.38, 0.07, 25.74], [1.85, 1.26, 39.28], [3.22, 4.91, 39.28], [1.24, 3.7, 38.38], [0.39, 2.48, 38.38], [2.96, 2.48, 37.13], [2.1, 3.7, 37.13], [1.25, 3.7, 35.87], [0.38, 2.48, 35.87], [2.96, 2.48, 34.61], [2.1, 3.7, 34.61], [1.24, 3.7, 33.35], [0.38, 2.48, 33.35], [2.96, 2.48, 32.08], [2.1, 3.7, 32.08], [1.24, 3.7, 30.82], [0.38, 2.48, 30.82], [2.96, 2.48, 29.55], [2.1, 3.7, 29.55], [1.24, 3.7, 28.28], [0.38, 2.48, 28.3], [2.95, 2.48, 27.03], [2.11, 3.7, 27.0], [1.19, 3.69, 25.76], [0.43, 2.46, 25.86], [1.85, 3.7, 39.28], [3.22, 2.48, 39.28]], "largest_force_eV_per_A": 0.021}, "spins_of_the_dangling_bonds": ["from a start with alternating spins, and in our DFT code's spheres, the 4 atoms with dangling bonds on C's joining face keep 0.26 µB, of both signs, when it's bare, and 0.00 to 0.25 µB, of both signs, in the joined cell", "spin on the dangling bonds of its joining face lowers C's bare slab by 0.54 J/m², once it's relaxed again", "starting the dangling bonds with spin lowers the joined cell by 0.27 J/m², once it's relaxed again"], "notes_on_the_results": {"warnings": ["Alone, the slab of C has states deep in its gap, as a face that isn't fully reconstructed does. Its bare levels, the dipole and the work may therefore be far from a real surface's, and so may the line-up where the crystals hardly bond.", "The dangling bonds' spins were started only in the collinear ways that the method names, on structures that were found without them. r²SCAN often favours magnetism too much, and the real face may have none."]}, "run_times": ["structure search with the learned potential PET-MAD and D3 (70 atoms): 264 s on 16 vCPUs (AMD EPYC).", "r²SCAN+rVV10 potentials and edges of a bulk crystal in our DFT code, 2 runs (2 atoms): 4 to 7 s each on 16 vCPUs (AMD EPYC).", "HSE06 band edges of a bulk crystal in our DFT code, 2 runs (2 atoms): 4 to 6 s each on 16 vCPUs (AMD EPYC).", "r²SCAN+rVV10 relaxation of a slab in our DFT code, 3 runs (22 to 70 atoms): 27 to 200 s each on 16 vCPUs (AMD EPYC, Intel Xeon).", "r²SCAN+rVV10 single point of a slab in our DFT code, 3 runs (22 to 70 atoms): 13 to 68 s each on 16 vCPUs (AMD EPYC, Intel Xeon).", "r²SCAN+rVV10 single point of a slab, from further starts of its spins, in our DFT code, 4 runs (48 to 70 atoms): 32 to 69 s each on 16 vCPUs (AMD EPYC, Intel Xeon).", "r²SCAN+rVV10 relaxation of a slab, from further starts of its spins, in our DFT code, 2 runs (48 to 70 atoms): 124 to 342 s each on 16 vCPUs (Intel Xeon).", "HSE06 band edges of BeS, at listed points and over the zone, in our DFT code (2 atoms): 8 s on 16 vCPUs (AMD EPYC).", "HSE06 band edges of C, at listed points and over the zone, in our DFT code (2 atoms): 6 s on 16 vCPUs (AMD EPYC)."]}